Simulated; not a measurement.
{"series": "Wet etching by OH⁻, with 3 further water molecules: Ge–SiH₃, with H or SiH₃ on the centre", "what_changes": "the number of SiH₃ groups on the centre", "about": "These values are gathered from the members' own records, and the series may have further members that aren't given here. A pair of members is compared in the methods that have both. The methods disagree on it if two put it in opposite orders, each by more than any stated margin, and it's otherwise too close to tell if one is within that margin. Signs are counted likewise. A percentage is null where the mean size is within the margin. Agreement between methods doesn't show that they're right.", "quantities": [{"quantity": "the free-energy barrier at 25 °C, in kJ/mol, as the largest rise from the separate reactants, their complex or an intermediate", "methods_and_checks": ["Each cluster is a free molecule, whose name gives the bond that breaks after a dash, or as atoms 1 and 2 of its SMILES, and one step's rate isn't a film's etch rate. The functionals' values are def2-TZVPD single points by PySCF 2.15.1, in SMD water unless another continuum is named, on B3LYP-D4's structures, which a learned potential proposed, and with B3LYP-D4's vibrations. Any CCSD(T) is Psi4 1.11's DLPNO, with MP2's correction to the basis limit and ωB97M-V's solvation. The separate reactants are the cluster alone, and the etchant with its waters, each at 1 mol/L but for water, which is pure. Every method's barrier is along the path whose top is the lowest found by ωB97M-V, though it may start from a minimum beside that path, and every method's highest free energy is on that same path, which needn't be the lowest by the other methods. These calculations missed their check against measurements. ωB97M-V's barriers are 13 kJ/mol (17%) off on average for molecules in water, and order 49 of 53 clearly different pairs rightly, but its differences are about as far off as the measured ones are large. Against films' etch rates it's 27 kJ/mol (30%) off for Si, Ge and their compounds, and 44 (54%) too low for metals' oxides. It orders only 24 of 35 clear pairs of films rightly, and wrongly makes nitride faster than silica in dilute HF, and Ge slower than Si in H₂O₂.", "Water's own path also runs in such a bath, so a barrier above water's doesn't mean that this etchant slows the step."], "members": [{"member": "GeH₃–SiH₃", "note": "Direct.", "ωB97M-V": 112.9, "PBE0-D3(BJ)": 113.7, "r²SCAN-D4": 115.6, "LC-ωPBE-D3(BJ)": 128.0, "CCSD(T)": 123.3, "ωB97M-V in C-PCM": 108.7}, {"member": "GeH₂(SiH₃)–SiH₃", "note": "Direct.", "ωB97M-V": 121.0, "PBE0-D3(BJ)": 125.1, "r²SCAN-D4": 127.5, "LC-ωPBE-D3(BJ)": 135.7, "CCSD(T)": 127.1, "ωB97M-V in C-PCM": 116.8}, {"member": "GeH(SiH₃)₂–SiH₃", "note": "Direct.", "ωB97M-V": 127.3, "PBE0-D3(BJ)": 132.1, "r²SCAN-D4": 132.3, "LC-ωPBE-D3(BJ)": 141.2, "ωB97M-V in C-PCM": 122.9}, {"member": "Ge(SiH₃)₃–SiH₃", "note": "Direct.", "ωB97M-V": 133.6, "PBE0-D3(BJ)": 130.7, "r²SCAN-D4": 123.7, "LC-ωPBE-D3(BJ)": 145.6, "ωB97M-V in C-PCM": 130.2}], "agreement": {"margin": 4.0, "all methods": {"on_each_member's_sign": {"agree": 4, "disagree": 0}, "on_each_pair's_order": {"agree": 3, "disagree": 1, "too_close_to_tell": 2}}, "PBE0-D3(BJ) against ωB97M-V": {"on_each_member's_sign": {"agree": 4, "disagree": 0}, "on_each_pair's_order": {"agree": 5, "disagree": 0, "too_close_to_tell": 1}, "mean_difference": 1.7, "mean_absolute_difference_as_percent_of_the_mean_size": 2.5, "mean_absolute_difference_in_changes_between_members_as_percent_of_their_mean_size": 38.6}, "r²SCAN-D4 against ωB97M-V": {"on_each_member's_sign": {"agree": 4, "disagree": 0}, "on_each_pair's_order": {"agree": 4, "disagree": 1, "too_close_to_tell": 1}, "mean_difference": 1.08, "mean_absolute_difference_as_percent_of_the_mean_size": 4.9, "mean_absolute_difference_in_changes_between_members_as_percent_of_their_mean_size": 75.3}, "LC-ωPBE-D3(BJ) against ωB97M-V": {"on_each_member's_sign": {"agree": 4, "disagree": 0}, "on_each_pair's_order": {"agree": 6, "disagree": 0}, "mean_difference": 13.9, "mean_absolute_difference_as_percent_of_the_mean_size": 11.3, "mean_absolute_difference_in_changes_between_members_as_percent_of_their_mean_size": 14.8}, "ωB97M-V in C-PCM against ωB97M-V": {"on_each_member's_sign": {"agree": 4, "disagree": 0}, "on_each_pair's_order": {"agree": 6, "disagree": 0}, "mean_difference": -4.05, "mean_absolute_difference_as_percent_of_the_mean_size": 3.3, "mean_absolute_difference_in_changes_between_members_as_percent_of_their_mean_size": 4.4}, "CCSD(T) against ωB97M-V": {"on_each_member's_sign": {"agree": 2, "disagree": 0}, "on_each_pair's_order": {"agree": 0, "disagree": 0, "too_close_to_tell": 1}, "mean_difference": 8.25, "mean_absolute_difference_as_percent_of_the_mean_size": 7.1, "mean_absolute_difference_in_changes_between_members_as_percent_of_their_mean_size": 53.1}}}, {"quantity": "the path's highest free energy above the separate reactants at 25 °C, in kJ/mol", "methods_and_checks": ["Each cluster is a free molecule, whose name gives the bond that breaks after a dash, or as atoms 1 and 2 of its SMILES, and one step's rate isn't a film's etch rate. The functionals' values are def2-TZVPD single points by PySCF 2.15.1, in SMD water unless another continuum is named, on B3LYP-D4's structures, which a learned potential proposed, and with B3LYP-D4's vibrations. Any CCSD(T) is Psi4 1.11's DLPNO, with MP2's correction to the basis limit and ωB97M-V's solvation. The separate reactants are the cluster alone, and the etchant with its waters, each at 1 mol/L but for water, which is pure. Every method's barrier is along the path whose top is the lowest found by ωB97M-V, though it may start from a minimum beside that path, and every method's highest free energy is on that same path, which needn't be the lowest by the other methods. These calculations missed their check against measurements. ωB97M-V's barriers are 13 kJ/mol (17%) off on average for molecules in water, and order 49 of 53 clearly different pairs rightly, but its differences are about as far off as the measured ones are large. Against films' etch rates it's 27 kJ/mol (30%) off for Si, Ge and their compounds, and 44 (54%) too low for metals' oxides. It orders only 24 of 35 clear pairs of films rightly, and wrongly makes nitride faster than silica in dilute HF, and Ge slower than Si in H₂O₂.", "Water's own path also runs in such a bath, so a barrier above water's doesn't mean that this etchant slows the step."], "members": [{"member": "GeH₃–SiH₃", "ωB97M-V": 112.9, "PBE0-D3(BJ)": 113.7, "r²SCAN-D4": 115.6, "LC-ωPBE-D3(BJ)": 128.0, "CCSD(T)": 123.3, "ωB97M-V in C-PCM": 108.7}, {"member": "GeH₂(SiH₃)–SiH₃", "ωB97M-V": 121.0, "PBE0-D3(BJ)": 125.1, "r²SCAN-D4": 127.5, "LC-ωPBE-D3(BJ)": 135.7, "CCSD(T)": 127.1, "ωB97M-V in C-PCM": 116.8}, {"member": "GeH(SiH₃)₂–SiH₃", "ωB97M-V": 127.3, "PBE0-D3(BJ)": 132.1, "r²SCAN-D4": 132.3, "LC-ωPBE-D3(BJ)": 141.2, "ωB97M-V in C-PCM": 122.9}, {"member": "Ge(SiH₃)₃–SiH₃", "ωB97M-V": 133.6, "PBE0-D3(BJ)": 130.7, "r²SCAN-D4": 123.7, "LC-ωPBE-D3(BJ)": 145.6, "ωB97M-V in C-PCM": 130.2}], "agreement": {"margin": 4.0, "all methods": {"on_each_member's_sign": {"agree": 4, "disagree": 0}, "on_each_pair's_order": {"agree": 3, "disagree": 1, "too_close_to_tell": 2}}, "PBE0-D3(BJ) against ωB97M-V": {"on_each_member's_sign": {"agree": 4, "disagree": 0}, "on_each_pair's_order": {"agree": 5, "disagree": 0, "too_close_to_tell": 1}, "mean_difference": 1.7, "mean_absolute_difference_as_percent_of_the_mean_size": 2.5, "mean_absolute_difference_in_changes_between_members_as_percent_of_their_mean_size": 38.6}, "r²SCAN-D4 against ωB97M-V": {"on_each_member's_sign": {"agree": 4, "disagree": 0}, "on_each_pair's_order": {"agree": 4, "disagree": 1, "too_close_to_tell": 1}, "mean_difference": 1.08, "mean_absolute_difference_as_percent_of_the_mean_size": 4.9, "mean_absolute_difference_in_changes_between_members_as_percent_of_their_mean_size": 75.3}, "LC-ωPBE-D3(BJ) against ωB97M-V": {"on_each_member's_sign": {"agree": 4, "disagree": 0}, "on_each_pair's_order": {"agree": 6, "disagree": 0}, "mean_difference": 13.9, "mean_absolute_difference_as_percent_of_the_mean_size": 11.3, "mean_absolute_difference_in_changes_between_members_as_percent_of_their_mean_size": 14.8}, "ωB97M-V in C-PCM against ωB97M-V": {"on_each_member's_sign": {"agree": 4, "disagree": 0}, "on_each_pair's_order": {"agree": 6, "disagree": 0}, "mean_difference": -4.05, "mean_absolute_difference_as_percent_of_the_mean_size": 3.3, "mean_absolute_difference_in_changes_between_members_as_percent_of_their_mean_size": 4.4}, "CCSD(T) against ωB97M-V": {"on_each_member's_sign": {"agree": 2, "disagree": 0}, "on_each_pair's_order": {"agree": 0, "disagree": 0, "too_close_to_tell": 1}, "mean_difference": 8.25, "mean_absolute_difference_as_percent_of_the_mean_size": 7.1, "mean_absolute_difference_in_changes_between_members_as_percent_of_their_mean_size": 53.1}}}]}